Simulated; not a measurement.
{"formula": "AgAuBr4", "space_group": "C2/c", "property": "Bader charges", "method": {"name": "r²SCAN+rVV10, with Bader's analysis of the density", "program": "our DFT code", "known_error": "In our tests on over 100 crystals, our DFT code's and VASP's mean charges of an element differed by 0.01 e in the median, and by about 0.3 e at most, in perchlorates, where our DFT code's match a calculation with all the electrons."}, "notes": ["A Bader charge is not an oxidation state: in a salt it's usually smaller, and in an alloy it also counts how the atoms share the space.", "Our own script averages the atoms' charges, and gives any maximum of the density on a bond between two like atoms of a non-metal or metalloid to those atoms.", "The values leave out spin–orbit coupling.", "The remaining notes are on the crystal's structure and ground state.", "r²SCAN+rVV10 puts Cu's and Ag's filled d levels too high, so such a compound's gap is typically 1 to 2 eV too narrow, and can close."], "structure": {"cell": {"a": 13.212, "b": 4.137, "c": 13.594, "beta": 117.31}, "sites": [["Ag", "4e", 0, 0.4809, 0.25], ["Au", "4a", 0, 0, 0], ["Br", "8f", 0.1216, 0.0108, 0.4072], ["Br", "8f", 0.142, 0.3278, 0.6522]], "relaxed_in": "r²SCAN+rVV10", "starting_structure": "a guess, made by putting other elements into another crystal's structure, and relaxing or resizing it with learned potentials"}, "values": {"mean_charges_e": {"Ag": 0.53, "Au": 0.53, "Br": -0.27}, "mean_basin_volumes_Å3": {"Ag": 20.5, "Au": 20.7, "Br": 31.0}}, "ground_state": {"method": "r²SCAN+rVV10", "program": "our DFT code", "energy_above_hull_meV_per_atom": 0, "magnetic_order": "none"}, "run_times": {"this_property": ["Our DFT code, r²SCAN+rVV10 single point with Bader charges (12 atoms, 135 k-points): 12 s on 16 vCPUs (Intel Xeon)."]}}